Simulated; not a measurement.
{"reaction": "RuCl4 + GeH3 → RuCl3 + GeH3Cl", "what": "Abstraction in the gas: GeH3 takes Cl from Ru.", "about": "One reaction of two uncharged molecules in the gas. The first is a precursor for atomic layer or chemical vapour deposition, a fragment of one or the product of its earlier exchanges, and the other a co-reactant, etchant, by-product or radical that it may meet. Such reactions run where doses overlap, and are only analogues of those on a surface. The reaction was listed by rule, so the same pair may react faster in another way, and its molecules may never have been made. Each is taken as a monomer, though some, such as BH3 and many of Al's, dimerise. Formulas show which atoms are joined, and no multiple bonds.", "method": {"program": "PySCF 2.15.1, in Gaussian basis sets with density fitting. Elements beyond Kr have scalar-relativistic core potentials, and lighter ones no relativity.", "search": "The learned potential OrbMol-v2 searched each molecule's shapes, conformers and spins. It sought the path from random guesses with the bonds half made, and by drawing the free molecules together, and followed each saddle down on both sides. Isomers of one complex are taken to interconvert freely.", "structures": "The lowest few forms of each molecule and the lowest path's saddles were relaxed in ωB97X-D3(BJ), in def2-TZVP with def2-SVP on C and H. So were that path's intermediates, and the reactants' complex and the deepest one where the potential binds them by over 34 kJ/mol, in one whole spin. That functional also gave the harmonic vibrations (by finite differences), the dipoles, the Mayer bond orders and the Hirshfeld charges, whose free atoms are spherical, spin-restricted Hartree–Fock ones.", "energies": "Single points on those structures in def2-TZVPD, with no counterpoise correction. ωB97M-V is the main method, and each molecule has the spin that is lowest in it. Open shells are unrestricted, and so is a singlet saddle, pair's complex or molecule with a partly filled d shell, where ωB97X-D3(BJ) finds that lower. Those states were tested for stability only in that functional, from which the others start. The d⁰ molecules of Cr, Ru and Os were tested too, unless a doubt says otherwise, but are taken as open shells only where all four functionals prefer that by 8 kJ/mol or more, since exact exchange favours it. Other singlet molecules are restricted and untested. r²SCAN has no exact exchange, and usually puts barriers too low. Spin–orbit coupling is left out, but for the levels of free O, OH and halogen atoms, which are from separate first-order PBE0 runs in our DFT code.", "CCSD(T)": "On restricted Hartree–Fock orbitals with a frozen core, in def2-TZVPP, plus MP2's change on going to def2-QZVPP. It isn't extrapolated to a complete basis. Transition metals' outer s and p shells, and the d shells of Ga to Br and In to I, are correlated in these valence bases with no counterpoise correction, which overbinds their saddles and complexes (by up to 26 kJ/mol, or 39%, in a few tests in MP2).", "thermal_terms": "Ideal gases at 1 bar, of rigid rotors with unscaled harmonic vibrations, each in one conformer. The entropy of modes under about 100 cm⁻¹ is damped by Grimme's formula. All the methods share these terms.", "rates": "Transition-state theory from the free reactants over each saddle, with Eckart's tunnelling. That is in series with their meeting, as hard spheres 5 Å across, and with the products' parting, by detailed balance with such a meeting (or for a single product, with its falling apart at kT/h). They're forward rates, in the limit of high pressure, with any complex in a steady state. An error of 10 kJ/mol changes one eightfold at 300 °C. The shared entropies' error can be tenfold too, and isn't in the spread."}, "known_errors": ["Against measurements on small molecules, ωB97M-V missed three of our five marks. Its reaction enthalpies are off by 7 kJ/mol on average (8%) in 27 cases with no transition metal, which passed, and by 20 (24%) in 14 with one, which missed. Its 16 rates of abstraction are off threefold on average, which passed. Its 12 other rates are off twentyfold, and their changes between like cases by 106%, which missed. The worst are its only two of transition metals: Ti(NMe2)4 with NH3 is ten million times too slow, for no known reason, and Fe(CO)4 with H2, which changes spin, 20,000 times too fast. Its 20 activation energies are off by 7 kJ/mol (42%), which missed. In that order CCSD(T), which lacks that Ti case, is off by 6%, 16%, elevenfold, eightfold and 21%. Four more cases have no calculated rate. Nearly all the rates are of silanes and germanes, and none is of Mo, W, Ru, Rh or Ir, nor of an exchange between centres, a silylation, an addition to an oxo or a transfer of O.", "In 47 random cases with a rate, most of them small, a separate search from other random starts gave one over ten times higher in 1 (2%), by 300,000 times, and over ten times lower in 2.", "DFT refines only the potential's lowest saddle for a stage, unless that fails. "], "molecules": {"RuCl4": {"spin": "singlet", "other_spins_over_it_kJ_mol": {"quintet": {"ωB97M-V": 25.2, "PW6B95-D3(BJ)": 20.9, "PBE0-D3(BJ)": 6.1, "r²SCAN-D4": -11.8}, "triplet": {"ωB97M-V": 33.0, "PW6B95-D3(BJ)": 28.4, "PBE0-D3(BJ)": 22.0, "r²SCAN-D4": 18.0}}, "reacting_bonds": ["Ru–Cl 2.16 Å, order 1.10"], "charges_e": ["Ru +0.51"], "dipole_D": 0.01, "symmetry_number": 12}, "GeH3": {"spin": "doublet", "dipole_D": 0.02, "symmetry_number": 3}, "RuCl3": {"spin": "quartet", "charges_e": ["Ru +0.49"], "dipole_D": 0.7, "symmetry_number": 2}, "GeH3Cl": {"spin": "singlet", "reacting_bonds": ["Ge–Cl 2.15 Å, order 1.01"], "charges_e": ["Ge +0.33"], "dipole_D": 2.04, "symmetry_number": 3}}, "reaction_enthalpy_at_298_K_kJ_mol": {"ωB97M-V": -178.1, "PW6B95-D3(BJ)": -163.8, "PBE0-D3(BJ)": -166.8, "r²SCAN-D4": -149.6, "CCSD(T)": -179.1, "range": "29.5 kJ/mol, 18% of their mean size", "signs": "agree"}, "of_which_zero_point_kJ_mol": 7.7, "reaction_entropy_at_298_K_J_mol_K": 25.0, "ωB97M-V_reaction_free_energy_at_1_bar_kJ_mol": {"100 °C": -187.7, "200 °C": -190.5, "300 °C": -193.3, "400 °C": -196.0}, "paths": [{"whole_spin": "doublet", "tries": 240, "path": "The lowest found. A lower one may exist.", "stages": [{"saddle_between": "the reactants' complex and the products' complex, by descents in DFT", "imaginary_mode_cm-1": "152i", "enthalpy_over_the_free_reactants_at_298_K_kJ_mol": {"ωB97M-V": 0.7, "PW6B95-D3(BJ)": -14.1, "PBE0-D3(BJ)": -14.8, "r²SCAN-D4": -17.6, "CCSD(T)": 0.4, "range": "18.3 kJ/mol, 192% of their mean size", "signs": "too near zero to tell"}, "of_which_zero_point_kJ_mol": 1.0, "entropy_at_298_K_J_mol_K": -103.0, "parting": ["Ru–Cl 2.17 Å, order 1.06"], "forming": ["Ge–Cl 3.24 Å, order 0.08"], "charge_on_the_first_reactants_atoms_e": 0.01, "spin_on_them": 0.14, "structure_Å": "Ru 0.00 0.00 0.00; Cl -0.08 2.02 -0.79; Cl -1.86 -0.55 0.96; Cl 0.48 -1.33 -1.64; Cl 1.45 -0.17 1.60; Ge 0.02 -1.13 4.34; H -1.04 -0.02 4.46; H 0.75 -1.35 5.68; H -0.61 -2.44 3.83"}], "lowest_complexes_found": [{"what": "the products' complex", "enthalpy_over_the_free_reactants_at_298_K_kJ_mol": {"ωB97M-V": -236.4, "PW6B95-D3(BJ)": -228.1, "PBE0-D3(BJ)": -227.1, "r²SCAN-D4": -211.9, "range": "24.5 kJ/mol, 11% of their mean size", "signs": "agree"}, "entropy_at_298_K_J_mol_K": -155.1, "parting": ["Ru–Cl 2.60 Å, order 0.43"], "forming": ["Ge–Cl 2.17 Å, order 0.85"], "other_bonds_between_the_two": ["Ru–Ge 2.39 Å, order 0.70", "Ru–H 1.56 Å, order 0.68"], "charge_on_the_first_reactants_atoms_e": -0.35, "spin_on_them": 1.02}]}, {"whole_spin": "quartet", "tries": 64, "path": "The lowest found. A lower one may exist.", "stages": [{"saddle_between": "the reactants' complex and the products' complex, by descents in DFT", "imaginary_mode_cm-1": "108i", "enthalpy_over_the_free_reactants_at_298_K_kJ_mol": {"ωB97M-V": -176.7, "PW6B95-D3(BJ)": -177.6, "PBE0-D3(BJ)": -183.9, "r²SCAN-D4": -181.6, "CCSD(T)": -188.9, "range": "12.2 kJ/mol, 7% of their mean size", "signs": "agree"}, "of_which_zero_point_kJ_mol": 10.8, "entropy_at_298_K_J_mol_K": -146.2, "parting": ["Ru–Cl 2.33 Å, order 0.77"], "forming": ["Ge–Cl 2.51 Å, order 0.40"], "other_bonds_between_the_two": ["Ru–Ge 2.66 Å, order 0.44"], "charge_on_the_first_reactants_atoms_e": -0.21, "spin_on_them": 3.03, "structure_Å": "Ru 0.00 0.00 0.00; Cl -1.63 -0.23 -1.52; Cl -1.45 -0.97 1.55; Cl 1.47 0.58 -1.54; Cl 1.51 0.15 1.63; Ge -0.06 -2.65 0.29; H -1.35 -3.32 -0.16; H 0.54 -3.12 1.61; H 0.98 -2.61 -0.83"}]}], "rates": {"whole_spin": "quartet", "°C": [100, 200, 300, 400], "log10_rate_constant_cm3_per_molecule_and_s": {"ωB97M-V": [-9.5, -9.5, -9.4, -9.4], "PW6B95-D3(BJ)": [-9.5, -9.5, -9.4, -9.4], "PBE0-D3(BJ)": [-9.5, -9.5, -9.4, -9.4], "r²SCAN-D4": [-9.5, -9.5, -9.4, -9.4], "CCSD(T)": [-9.5, -9.5, -9.4, -9.4], "range": [0.0, 0.0, 0.0, 0.0]}, "ωB97M-V_log10_chance_per_collision": [0.0, 0.0, 0.0, 0.0], "ωB97M-V_limited_at_300_°C_by": "the reactants' meeting, so this is only a ceiling, and the need to line up can make the real rate far lower", "ωB97M-V_tunnelling_factor_at_the_highest_saddle": [1.0, 1.0, 1.0, 1.0]}, "doubts": ["Some of these results are doubtful; see the notes after them."], "notes_on_the_results": {"doubts": ["RuCl4 is lower as a quintet in r²SCAN-D4 (12 kJ/mol), but every method's values are for the singlet.", "The rate is the quartet path's, which the reactants in their lowest spins can reach only by a change of spin. That crossing wasn't calculated, and can make it far slower.", "The doublet path, which the reactants enter with no crossing, gives a log10 rate constant of -12.0 at 300 °C in ωB97M-V, which is what would remain if they never crossed on the way in.", "Its highest saddle lies below the free reactants in electronic energy, where transition-state theory overstates the rate."]}, "run_times": ["search over shapes, conformers and spins, with the learned potential OrbMol-v2, 4 runs (4 to 5 atoms): 11 to 31 s each on 4 vCPUs (AMD EPYC, Intel Xeon).", "ωB97X-D3(BJ) relaxations and vibrations, and single points in four functionals, in PySCF, 2 runs (4 to 5 atoms): 1,311 to 3,400 s each on 16 vCPUs (AMD EPYC).", "ωB97X-D3(BJ) relaxations and vibrations, and single points in four functionals, in PySCF, 2 runs (4 to 5 atoms): 32 to 82 s each on 4 vCPUs (AMD EPYC).", "search for a reaction's path, with the learned potential OrbMol-v2, 3 runs (9 atoms): 78 to 288 s each on 16 vCPUs (AMD EPYC, Intel Xeon).", "ωB97X-D3(BJ) saddle search and vibrations, and single points in four functionals, in PySCF (9 atoms): 4,538 s on 8 vCPUs (AMD EPYC).", "ωB97X-D3(BJ) relaxation of a complex, its vibrations, and single points in four functionals, in PySCF (9 atoms): 2,319 s on 8 vCPUs (AMD EPYC).", "CCSD(T) in a triple-zeta basis, and MP2 in that and a quadruple-zeta one, in PySCF, 2 runs (9 atoms): 10,280 to 19,191 s each on 32 vCPUs (AMD EPYC).", "ωB97X-D3(BJ) single points along a path, and a saddle search from its top, in PySCF (9 atoms): 10,322 s on 8 vCPUs (AMD EPYC).", "CCSD(T) in a triple-zeta basis, and MP2 in that and a quadruple-zeta one, in PySCF, 2 runs (4 to 5 atoms): 392 to 1,121 s each on 8 vCPUs (AMD EPYC, Intel Xeon).", "CCSD(T) in a triple-zeta basis, and MP2 in that and a quadruple-zeta one, in PySCF, 2 runs (4 to 5 atoms): 41 to 65 s each on 4 vCPUs (AMD EPYC)."]}